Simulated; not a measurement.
{"film": "amorphous In–Ga–Zn oxide (In:Ga:Zn = 1:4:1)", "defect": "one added Cl", "series": "Added Cl atoms in amorphous In–Ga–Zn oxide (In:Ga:Zn = 1:4:1), from site to site", "method": "Plane-wave PAW DFT in our DFT code, at the one k-point (¼, ¼, ¼) and at the film's own fixed lattice. r²SCAN found the structures, with the middle of a smooth cutoff at 330 eV in the searches and then at 540 eV. HSE06, DD-PBE0 and HISS are single points at those structures, at 510 eV. DD-PBE0 has 1/ε∞ = 0.294 of exact exchange, by the film's calculated ε∞, and HISS is a double range-separated hybrid. An even number of electrons was relaxed without spin, and then tested for a lower magnetic state in r²SCAN, but not in the hybrids. \"HSE06, relaxed\" is no single point, but has each structure converged again in HSE06. At each charge DFT relaxed starting structures about the site. Where a first round of those gave a form of the wanted sort, with an even number of electrons, a learned potential proposed more. The lowest form of that sort was taken, which needn't be the lowest in the cell. Where hops were searched, it then settled, step by step, into any lower minimum that it reaches with its charge kept, either over less than 0.2 eV or, if that minimum is no hop away, by a way no higher than its lowest hop. The film wasn't annealed about it. Only the ion Cl⁻ was searched, between the film's atoms or in the place of an O that it pushes out. The first starts lay within about 3.5 Å of the chosen O, and were followed wherever they relaxed to. A hop moves the defect by over 1.5 Å, or changes which anions are bonded to each other. It keeps its charge all the way, and in r²SCAN has a barrier back of at least 0.15 eV. Ways on which the charge leaves for a band weren't aimed at, and don't count. A move of under 2.5 Å counts only if the ion both loses a metal and gains one. Changing places with an O was hardly searched. A hop may only cross the void that it's in, and leaving that can take several times as much, so the lowest doesn't show how mobile it is. A hop's barrier is r²SCAN's highest saddle over the start, with no zero-point energy or correction for images. Where it has several, those within 0.1 eV of that one were tested too, and some lower ones, as where its prefactor is large. Its rate adds the waiting time over any of them that lengthens the wait by a quarter or more in some method. An untested one may still be the slowest. A rate is along that one way, and counts no time in any minimum but the start. A hop's end may fall further. A single hop may be undone, so these aren't the activation energies of diffusion. Climbing-image nudged elastic bands (NEBs) ran towards the likeliest neighbouring minima. A saddle was sought at each hump, and any that converged was relaxed down both sides, until saddles, or NEBs with no hump, joined the two ends, or a few rounds had run. The lowest hops found are given, with each sort of end in turn. Rates are from harmonic transition-state theory with quantum modes and no thermal expansion, times Skodje and Truhlar's tunnelling factor for a parabolic barrier. A prefactor is one saddle's rate divided by exp(−barrier/kT), so it includes the zero-point energy, which the barrier leaves out. Every method's rate has r²SCAN's prefactor, in which any other mode within 15 cm⁻¹ of zero counts as 15. The modes are the whole cell's, at the lower cutoff. Structures and charges are r²SCAN's. A way that was still unjoined after a few rounds of NEBs was dropped, unless those put it under every joined hop, in which case more were run. In, Ga and Zn count as bonded to O, F or N within 2.65, 2.35 and 2.5 Å, and to Cl within 0.35 more. Two anions are bonded within 2.1 Å, or 2.3 with Cl. A metal's count of O leaves out an added O₂. Its bond to O is broken or made if it passes that length by 0.15 Å on both sides.", "film's_making": "The film is modelled by 8 cubic, periodic and stoichiometric cells of 174 atoms, with no surface and no hydrogen of their own. A learned potential cooled each from a melt, at 10 K/ps from 1,900 to 700 K, at no pressure. r²SCAN relaxed the cells to zero pressure, though a cube keeps a shear stress of about 1 GPa, and aged them: it put a vacancy (neutral, and +2) or a proton at each O, or a hydride beside each metal atom, relaxed, undid that and relaxed again, and kept any form that was over 0.04 eV lower with no O–O or metal–metal bond. A wider search can still find lower ones. A sputtered or ALD film isn't made so, and its structure may differ.", "known_errors": "At 14 sites of seven such defects in two compositions, r²SCAN's search was repeated with about twice the starts and paths. Two, of F and Cl in an O's place, found lower starts and hadn't ended. Of the others' 14 lowest barriers, eight stayed within 0.05 eV, and six fell, by 3 to 23%, so a lower hop is often missed. Converged again in cells four times as large, in r²SCAN at the lower cutoff, 13 barriers moved by 0.06 eV (root mean square; 4% of their mean), and one of them by about 20%. Another, which moves 26 atoms, didn't converge there. At the same structures, 94 r²SCAN barriers, none of them O₂'s, differed in VASP by 0.05 eV (root mean square; 4% of their mean), and the oxide ion's by 9%. Against the RPA at the same structures, 131 barriers of F, Cl, N₂ and the oxide ion differed by 8% in r²SCAN, 4% in HSE06, 5% in DD-PBE0 and 14% in HISS (root mean squares, over their mean of 1.3 eV). These defects' prefactors weren't tested, and nor was the harmonic approximation.", "lab_check": "We know of no measured barrier or rate that is surely this defect's, so these values are unchecked.", "cell": {"atoms": "In12 Ga48 Zn12 O102", "side_Å": 13.08, "film's_density_g/cm³": 5.53}, "site": "cell 6, site 131, an O that was chosen at random, apart from its cell's others", "charges": [{"charge": "−1", "start": {"it_is": "a chloride ion", "its_anions": [{"atom": "Cl", "its_metals_(and_how_many_O_each_has)": "Ga at 2.32 Å (4 O), In at 2.61 Å (5 O)", "Bader_charge_e": -0.66}]}, "search": "21 relaxations at neighbouring places, 39 NEBs and 16 saddles, some of which may be the same", "hops": [{"hop": "Cl moves to another place", "its_move_Å": 1.57, "its_metals": {"kept": "none", "lost": "InGa", "gained": "In2"}, "saddles_on_the_way": 2, "film's_change": {"furthest_move": "O by 2.41 Å", "move_over_0.5_Å": "5 O, 1 Cl, 1 In and 1 Ga", "bonds_broken": "1 In–O, 6 Ga–O and 1 Zn–O", "bonds_made": "2 In–O, 6 Ga–O and 1 Zn–O"}, "saddle": {"its_unstable_mode_moves_most": "O", "its_anions": [{"atom": "Cl", "its_metals_(and_how_many_O_each_has)": "Ga at 2.54 Å (5 O), In at 2.94 Å (5 O)", "Bader_charge_e": -0.71}], "moving_O's_metals": "Ga at 1.96 Å (5 O), Zn at 2.01 Å (4 O), In at 2.08 Å (6 O), Ga at 2.17 Å (5 O)", "atoms_within_3.5_Å_of_the_moving_O_xyz": "O 0.00 0.00 0.00; Ga 0.19 1.62 1.08; Zn 1.22 0.61 -1.48; In -0.51 -1.98 0.39; Ga -1.87 0.47 -0.99; O -1.49 2.01 0.09; O 1.37 2.11 -0.34; O -1.44 -1.24 -1.68; Cl 0.42 -0.13 2.90; O -2.17 -1.58 1.72; O 1.14 -0.48 -3.00; O 1.24 -3.18 -0.19", "imaginary_wavenumber_cm⁻¹": 26}, "end": {"it_is": "a chloride ion", "its_anions": [{"atom": "Cl", "its_metals_(and_how_many_O_each_has)": "In at 2.65 Å (4 O), In at 2.87 Å (5 O)", "Bader_charge_e": -0.72}]}, "end_over_the_start_eV": {"r²SCAN": 1.15, "HSE06": 1.31, "DD-PBE0": 1.38, "HISS": 1.62, "HSE06, relaxed": 1.3}, "barrier_eV": {"r²SCAN": 1.98, "HSE06": 2.18, "DD-PBE0": 2.3, "HISS": 2.66, "HSE06, relaxed": 2.17}, "barrier's_range_across_methods": {"eV": 0.68, "percent_of_their_mean": 30}, "zero-point_change_eV": -0.12, "rates": {"100 °C": {"prefactor_THz": 2400.0, "log10_of_the_rate_per_second": {"r²SCAN": -11.4, "HSE06": -14.1, "DD-PBE0": -15.6, "HISS": -20.5, "HSE06, relaxed": -13.9}, "range_in_decades": 9.1}, "250 °C": {"prefactor_THz": 1500.0, "log10_of_the_rate_per_second": {"r²SCAN": -3.9, "HSE06": -5.8, "DD-PBE0": -7.0, "HISS": -10.4, "HSE06, relaxed": -5.7}, "range_in_decades": 6.5}, "400 °C": {"prefactor_THz": 1200.0, "log10_of_the_rate_per_second": {"r²SCAN": 0.3, "HSE06": -1.3, "DD-PBE0": -2.1, "HISS": -4.8, "HSE06, relaxed": -1.2}, "range_in_decades": 5.1}}, "notes": ["Its prefactor is unusually large, as the modes are much softer at the saddle. The harmonic rate may be too high, or another of its saddles may limit it."]}, {"hop": "Cl moves to another place", "its_move_Å": 1.73, "its_metals": {"kept": "In", "lost": "Ga", "gained": "InZn"}, "saddles_on_the_way": 3, "at_the_highest": "a rearrangement on the way", "film's_change": {"furthest_move": "O by 2.41 Å", "move_over_0.5_Å": "4 O, 1 Cl and 1 Ga", "bonds_broken": "1 In–O and 4 Ga–O", "bonds_made": "1 In–O and 2 Ga–O"}, "saddle": {"its_unstable_mode_moves_most": "In", "its_anions": [{"atom": "Cl", "its_metals_(and_how_many_O_each_has)": "In at 2.50 Å (5 O), Zn at 2.60 Å (4 O), In at 2.63 Å (4 O), Ga at 2.70 Å (5 O)", "Bader_charge_e": -0.64}], "moving_O's_metals": "Ga at 1.86 Å (4 O), Ga at 1.91 Å (4 O), In at 2.11 Å (5 O)", "atoms_within_3.5_Å_of_the_moving_O_xyz": "O 0.00 0.00 0.00; Ga -0.05 1.37 1.25; Ga -0.58 -1.32 1.26; In 1.70 0.09 -1.25; O -0.60 0.14 2.51; O 1.19 -2.34 -0.87; O 1.56 2.17 1.10; O -2.18 -1.93 0.63; O -1.46 2.46 0.95; O 0.73 -2.49 1.83; Zn -2.62 1.89 -0.46; O 0.88 0.70 -3.07; O 3.27 -0.02 0.07; O -2.02 1.24 -2.29", "imaginary_wavenumber_cm⁻¹": 66}, "end": {"it_is": "a chloride ion", "its_anions": [{"atom": "Cl", "its_metals_(and_how_many_O_each_has)": "Zn at 2.49 Å (4 O), In at 2.51 Å (5 O), In at 2.58 Å (4 O)", "Bader_charge_e": -0.63}]}, "end_over_the_start_eV": {"r²SCAN": 1.85, "HSE06": 1.8, "DD-PBE0": 1.79, "HISS": 1.77, "HSE06, relaxed": 1.8}, "barrier_eV": {"r²SCAN": 2.11, "HSE06": 2.06, "DD-PBE0": 2.05, "HISS": 2.0, "HSE06, relaxed": 2.06}, "barrier's_range_across_methods": {"eV": 0.11, "percent_of_their_mean": 5}, "zero-point_change_eV": 0.04, "rates": {"100 °C": {"prefactor_THz": 1.8, "log10_of_the_rate_per_second": {"r²SCAN": -16.2, "HSE06": -15.6, "DD-PBE0": -15.5, "HISS": -14.8, "HSE06, relaxed": -15.6}, "range_in_decades": 1.5}, "250 °C": {"prefactor_THz": 2.4, "log10_of_the_rate_per_second": {"r²SCAN": -7.9, "HSE06": -7.5, "DD-PBE0": -7.4, "HISS": -6.9, "HSE06, relaxed": -7.5}, "range_in_decades": 1.1}, "400 °C": {"prefactor_THz": 2.8, "log10_of_the_rate_per_second": {"r²SCAN": -3.4, "HSE06": -3.0, "DD-PBE0": -2.9, "HISS": -2.5, "HSE06, relaxed": -3.0}, "range_in_decades": 0.8}}}]}], "note_on_the_runs": "A run of rough relaxations has up to four, with the time of all and the steps of the longest.", "run_times": ["rough r²SCAN relaxations of a search, in our DFT code, 6 runs (175 atoms): 422 to 2,076 s each on 4 vCPUs (AMD EPYC, AMD EPYC 9755, Intel Xeon).", "rough r²SCAN bands, with their saddles and descents, in our DFT code, 39 runs (175 atoms): 166 to 3,917 s each on 4 vCPUs (AMD EPYC, AMD EPYC 9755, Intel Xeon).", "r²SCAN saddle search and single point, in our DFT code, 2 runs (175 atoms): 625 to 705 s each on 8 vCPUs (Intel Xeon).", "single points in HSE06, DD-PBE0, HISS, with the search for lower states, in our DFT code, 4 runs (175 atoms): 42 to 46 s each on one H100.", "HSE06 saddle search and single point, in our DFT code, 2 runs (175 atoms): 30 to 39 s each on one H100.", "r²SCAN relaxation and single point, in our DFT code, 2 runs (175 atoms): 192 to 295 s each on 8 vCPUs (AMD EPYC, AMD EPYC 9755).", "HSE06 relaxation and single point, in our DFT code, 2 runs (175 atoms): 24 s each on one H100.", "the whole cell's rough r²SCAN force constants, by finite differences, in our DFT code, 3 runs (175 atoms): 190 to 216 s each on one H100."]}